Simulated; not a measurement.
{"series": "Ordered monolayers: R = 12,12,12-trifluorododecyl; bare α-Al₂O₃(0001); 2.56 molecules per nm²", "what_changes": "the head", "about": "These values are gathered from the members' own records, and the series may have further members that aren't given here. A pair of members is compared in the methods that have both. The methods disagree on it if two put it in opposite orders, each by more than any stated margin, and it's otherwise too close to tell if one is within that margin. Signs are counted likewise. A percentage is null where the mean size is within the margin. Agreement between methods doesn't show that they're right.", "quantities": [{"quantity": "the energy of the equation, per molecule, in eV", "methods_and_checks": ["Plane-wave PAW DFT in VASP 6.6.1, at 0 K with no vibrations. rev-vdW-DF2 relaxed the structures, and r²SCAN+rVV10, optB88-vdW and BEEF-vdW are single points on those. These calculations missed our marks against measured monolayers, as their changes of work function are off by 69 to 87%, mostly too negative, and their energies are unchecked. A second, harder search of 55 random layers found a packing over 0.1 eV lower for 3 of them, by up to 0.3 eV (16%). It moved their changes of work function, which depend strongly on the packing, by about 0.14 eV (12%) on average, and by up to 1.6 eV."], "members": [{"member": "R–COOH → RCOO* + H*", "rev-vdW-DF2": -3.09, "r²SCAN+rVV10": -3.12, "optB88-vdW": -3.65, "BEEF-vdW": -3.0}, {"member": "R–PO(OH)₂ → RPO₃H* + H*", "note": "Protons moved as it relaxed. In each cell the molecules have given 2 to the face, where by the equation they give 1. The values are of the relaxed structure. One of the face's Al has moved by 2.0 Å under the layer, and the values include that change of the face.", "rev-vdW-DF2": -5.18, "r²SCAN+rVV10": -5.49, "optB88-vdW": -5.72, "BEEF-vdW": -4.8}, {"member": "R–SH → RS* + H*", "rev-vdW-DF2": -2.33, "r²SCAN+rVV10": -2.42, "optB88-vdW": -2.83, "BEEF-vdW": -2.07}], "agreement": {"margin": 0.1, "all methods": {"on_each_member's_sign": {"agree": 3, "disagree": 0}, "on_each_pair's_order": {"agree": 3, "disagree": 0}}, "r²SCAN+rVV10 against rev-vdW-DF2": {"on_each_member's_sign": {"agree": 3, "disagree": 0}, "on_each_pair's_order": {"agree": 3, "disagree": 0}, "mean_difference": -0.143, "mean_absolute_difference_as_percent_of_the_mean_size": 4.1, "mean_absolute_difference_in_changes_between_members_as_percent_of_their_mean_size": 9.8}, "optB88-vdW against rev-vdW-DF2": {"on_each_member's_sign": {"agree": 3, "disagree": 0}, "on_each_pair's_order": {"agree": 3, "disagree": 0}, "mean_difference": -0.533, "mean_absolute_difference_as_percent_of_the_mean_size": 15.1, "mean_absolute_difference_in_changes_between_members_as_percent_of_their_mean_size": 2.1}, "BEEF-vdW against rev-vdW-DF2": {"on_each_member's_sign": {"agree": 3, "disagree": 0}, "on_each_pair's_order": {"agree": 3, "disagree": 0}, "mean_difference": 0.243, "mean_absolute_difference_as_percent_of_the_mean_size": 6.9, "mean_absolute_difference_in_changes_between_members_as_percent_of_their_mean_size": 10.2}}}, {"quantity": "the change of work function, in eV", "methods_and_checks": ["Plane-wave PAW DFT in VASP 6.6.1, at 0 K with no vibrations. rev-vdW-DF2 relaxed the structures, and r²SCAN+rVV10, optB88-vdW and BEEF-vdW are single points on those. These calculations missed our marks against measured monolayers, as their changes of work function are off by 69 to 87%, mostly too negative, and their energies are unchecked. A second, harder search of 55 random layers found a packing over 0.1 eV lower for 3 of them, by up to 0.3 eV (16%). It moved their changes of work function, which depend strongly on the packing, by about 0.14 eV (12%) on average, and by up to 1.6 eV."], "members": [{"member": "R–COOH → RCOO* + H*", "rev-vdW-DF2": -1.01, "r²SCAN+rVV10": -1.0, "optB88-vdW": -1.01, "BEEF-vdW": -0.96}, {"member": "R–PO(OH)₂ → RPO₃H* + H*", "note": "Protons moved as it relaxed. In each cell the molecules have given 2 to the face, where by the equation they give 1. The values are of the relaxed structure. One of the face's Al has moved by 2.0 Å under the layer, and the values include that change of the face.", "rev-vdW-DF2": 0.34, "r²SCAN+rVV10": 0.43, "optB88-vdW": 0.35, "BEEF-vdW": 0.43}, {"member": "R–SH → RS* + H*", "rev-vdW-DF2": 1.32, "r²SCAN+rVV10": 1.44, "optB88-vdW": 1.33, "BEEF-vdW": 1.4}], "agreement": {"margin": 0.3, "all methods": {"on_each_member's_sign": {"agree": 3, "disagree": 0}, "on_each_pair's_order": {"agree": 3, "disagree": 0}}, "r²SCAN+rVV10 against rev-vdW-DF2": {"on_each_member's_sign": {"agree": 3, "disagree": 0}, "on_each_pair's_order": {"agree": 3, "disagree": 0}, "mean_difference": 0.0733, "mean_absolute_difference_as_percent_of_the_mean_size": 8.2, "mean_absolute_difference_in_changes_between_members_as_percent_of_their_mean_size": 4.7}, "optB88-vdW against rev-vdW-DF2": {"on_each_member's_sign": {"agree": 3, "disagree": 0}, "on_each_pair's_order": {"agree": 3, "disagree": 0}, "mean_difference": 0.00667, "mean_absolute_difference_as_percent_of_the_mean_size": 0.7, "mean_absolute_difference_in_changes_between_members_as_percent_of_their_mean_size": 0.4}, "BEEF-vdW against rev-vdW-DF2": {"on_each_member's_sign": {"agree": 3, "disagree": 0}, "on_each_pair's_order": {"agree": 3, "disagree": 0}, "mean_difference": 0.0733, "mean_absolute_difference_as_percent_of_the_mean_size": 8.2, "mean_absolute_difference_in_changes_between_members_as_percent_of_their_mean_size": 1.7}}}]}